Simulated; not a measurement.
{"series": "Single impacts of Xe at 6.8 eV on bare Pt(111), aimed at point 18 of an evenly scattered sequence", "what_changes": "the angle from the normal", "about": "These values are gathered from the members' own records, and the series may have further members that aren't given here. A pair of members is compared in the methods that have both. The methods disagree on it if two put it in opposite orders, each by more than any stated margin, and it's otherwise too close to tell if one is within that margin. Signs are counted likewise. A percentage is null where the mean size is within the margin. Agreement between methods doesn't show that they're right.", "quantities": [{"quantity": "the share of its energy that the projectile takes away, in %", "methods_and_checks": ["Each value is from one trajectory of a neutral atom into a slab at rest, by Born–Oppenheimer dynamics in VASP in the functional that is named. In r²SCAN this method passed our check against measured scattering and trapping of noble gases on Pt and W, which doesn't test damage or sputtering. The periodic cells are small, which can change what leaves and the damage. Such cells were tested against much larger ones with Ar, on a learned potential. Where either cell lost an atom off its top, both lost as many in about 70%. The counts of broken bonds differed by 28% of their mean. Bonds are judged by distance."], "members": [{"member": "30°", "note": "In r²SCAN: The Xe is reflected, and keeps 2.16 eV (31.8% of its energy). Nothing else leaves within 384 fs. No bond is left broken or new.", "r²SCAN": 31.8}, {"member": "45°", "note": "In r²SCAN: The Xe is reflected, and keeps 3.59 eV (52.8% of its energy). Nothing else leaves within 394 fs. No bond is left broken or new.", "r²SCAN": 52.8}]}, {"quantity": "the projectile's greatest depth beneath the host's highest atom, in Å", "methods_and_checks": ["Each value is from one trajectory of a neutral atom into a slab at rest, by Born–Oppenheimer dynamics in VASP in the functional that is named. In r²SCAN this method passed our check against measured scattering and trapping of noble gases on Pt and W, which doesn't test damage or sputtering."], "members": [{"member": "30°", "r²SCAN": -1.82}, {"member": "45°", "r²SCAN": -1.92}]}, {"quantity": "the greatest kinetic energy of any of the slab's atoms, in eV", "methods_and_checks": ["Each value is from one trajectory of a neutral atom into a slab at rest, by Born–Oppenheimer dynamics in VASP in the functional that is named. In r²SCAN this method passed our check against measured scattering and trapping of noble gases on Pt and W, which doesn't test damage or sputtering."], "members": [{"member": "30°", "r²SCAN": 2.94}, {"member": "45°", "r²SCAN": 1.89}]}, {"quantity": "the potential energy at the step with the greatest force on the projectile, in eV", "methods_and_checks": ["Single points in VASP on structures from one r²SCAN trajectory for each member, counted from the slab at rest and the projectile far away. All the methods share those structures, and what an impact leaves is partly chance, so their agreement doesn't make a jump between members a trend. No such energy has been checked against a measurement."], "members": [{"member": "30°", "r²SCAN": 4.12, "r²SCAN+rVV10": 3.79, "PBEsol": 3.54, "RPBE": 4.98}, {"member": "45°", "r²SCAN": 3.09, "r²SCAN+rVV10": 2.76, "PBEsol": 2.56, "RPBE": 3.89}], "agreement": {"margin": 0.2, "all methods": {"on_each_member's_sign": {"agree": 2, "disagree": 0}, "on_each_pair's_order": {"agree": 1, "disagree": 0}}, "r²SCAN+rVV10 against r²SCAN": {"on_each_member's_sign": {"agree": 2, "disagree": 0}, "on_each_pair's_order": {"agree": 1, "disagree": 0}, "mean_difference": -0.33, "mean_absolute_difference_as_percent_of_the_mean_size": 9.2, "mean_absolute_difference_in_changes_between_members_as_percent_of_their_mean_size": 0.0}, "PBEsol against r²SCAN": {"on_each_member's_sign": {"agree": 2, "disagree": 0}, "on_each_pair's_order": {"agree": 1, "disagree": 0}, "mean_difference": -0.555, "mean_absolute_difference_as_percent_of_the_mean_size": 15.4, "mean_absolute_difference_in_changes_between_members_as_percent_of_their_mean_size": 4.9}, "RPBE against r²SCAN": {"on_each_member's_sign": {"agree": 2, "disagree": 0}, "on_each_pair's_order": {"agree": 1, "disagree": 0}, "mean_difference": 0.83, "mean_absolute_difference_as_percent_of_the_mean_size": 23.0, "mean_absolute_difference_in_changes_between_members_as_percent_of_their_mean_size": 5.8}}}]}